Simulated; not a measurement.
{"formula": "Bi2O(SeO4)2", "space_group": "P-1", "property": "Bader charges", "method": {"name": "r²SCAN, with Bader's analysis of the density", "program": "our DFT code", "known_error": "In our tests on over 100 crystals, our DFT code's and VASP's mean charges of an element differed by 0.01 e in the median, and by about 0.3 e at most, in perchlorates, where our DFT code's match a calculation with all the electrons."}, "notes": ["Sites are numbered by element in the order of the structure's list, and are given only where an element's atoms differ by 0.05 e or more.", "A Bader charge is not an oxidation state: in a salt it's usually smaller, and in an alloy it also counts how the atoms share the space.", "Our own script averages the atoms' charges, and gives any maximum of the density on a bond between two like atoms of a non-metal or metalloid to those atoms.", "The values leave out spin–orbit coupling.", "The remaining notes are on the crystal's structure and ground state.", "With spin–orbit coupling a gap in r²SCAN is usually too narrow, so it needn't be nearer the real one than the gap without."], "caution": "The crystal's structure or ground state is in some doubt; see the notes after the results.", "values": {"mean_charges_e": {"Bi": 2.11, "Se": 2.98, "O": -1.13}, "charges_of_unlike_sites_e": {"Bi1": 2.2, "Bi2": 2.1, "Bi3": 2.1, "Bi4": 2.06, "Bi5": 2.1, "Bi6": 2.09, "O1": -1.11, "O2": -1.1, "O3": -1.11, "O4": -1.09, "O5": -1.16, "O6": -1.12, "O7": -1.08, "O8": -1.17, "O9": -1.14, "O10": -1.15, "O11": -1.19, "O12": -1.13, "O13": -1.15, "O14": -1.2, "O15": -1.2, "O16": -1.14, "O17": -1.13, "O18": -1.14, "O19": -1.09, "O20": -1.13, "O21": -1.09, "O22": -1.12, "O23": -1.13, "O24": -1.1, "O25": -1.09, "O26": -1.11, "O27": -1.12}, "mean_basin_volumes_Å3": {"Bi": 18.9, "Se": 8.2, "O": 15.4}}, "structure": {"cell": {"a": 6.997, "b": 11.549, "c": 14.632, "alpha": 79.22, "beta": 87.87, "gamma": 89.88}, "sites": [["Bi", "2i", 0.1557, 0.0075, 0.365], ["Bi", "2i", 0.1727, 0.4569, 0.8452], ["Bi", "2i", 0.2288, 0.1428, 0.8688], ["Bi", "2i", 0.2423, 0.3713, 0.6267], ["Bi", "2i", 0.3094, 0.2686, 0.0857], ["Bi", "2i", 0.3233, 0.6967, 0.6263], ["Se", "2i", 0.1861, 0.8182, 0.8125], ["Se", "2i", 0.196, 0.3191, 0.3291], ["Se", "2i", 0.259, 0.6621, 0.3993], ["Se", "2i", 0.2629, 0.9465, 0.1146], ["Se", "2i", 0.3185, 0.5771, 0.0795], ["Se", "2i", 0.3374, 0.0902, 0.5831], ["O", "2i", 0.0162, 0.7774, 0.8929], ["O", "2i", 0.0253, 0.3006, 0.4105], ["O", "2i", 0.0871, 0.5857, 0.3651], ["O", "2i", 0.0891, 0.887, 0.0673], ["O", "2i", 0.1007, 0.8711, 0.7082], ["O", "2i", 0.121, 0.3782, 0.2268], ["O", "2i", 0.145, 0.6307, 0.1359], ["O", "2i", 0.1787, 0.9876, 0.2108], ["O", "2i", 0.1769, 0.0206, 0.5299], ["O", "2i", 0.1804, 0.7928, 0.4112], ["O", "2i", 0.194, 0.3088, 0.7719], ["O", "2i", 0.2175, 0.1342, 0.6695], ["O", "2i", 0.23, 0.4634, 0.0362], ["O", "2i", 0.2348, 0.2813, 0.947], ["O", "2i", 0.2495, 0.5234, 0.6905], ["O", "2i", 0.2917, 0.1883, 0.3181], ["O", "2i", 0.3093, 0.701, 0.7914], ["O", "2i", 0.323, 0.5911, 0.5038], ["O", "2i", 0.3308, 0.9101, 0.8462], ["O", "2i", 0.3316, 0.0685, 0.0417], ["O", "2i", 0.379, 0.3924, 0.3588], ["O", "2i", 0.3912, 0.674, 0.988], ["O", "2i", 0.4211, 0.2063, 0.5125], ["O", "2i", 0.4356, 0.8512, 0.1385], ["O", "2i", 0.4436, 0.6715, 0.3259], ["O", "2i", 0.4915, 0.5243, 0.1476], ["O", "2i", 0.4931, 0.0043, 0.3791]], "relaxed_in": "r²SCAN", "starting_structure": "a guess, made by putting other elements into another crystal's structure, and relaxing or resizing it with learned potentials"}, "ground_state": {"method": "r²SCAN", "program": "our DFT code", "energy_above_hull_meV_per_atom": 0, "magnetic_order": "none"}, "notes_on_the_results": {"notes": ["The remaining notes are on the crystal's structure and ground state.", "The ground state's band edges weren't searched for again with spin–orbit coupling, so its gap with that may be too wide.", "Without spin–orbit coupling, a wide gap in r²SCAN of an oxide of Bi is typically within about 10% of the measured edge of absorption."]}, "run_times": {"this_property": ["Our DFT code, r²SCAN single point with Bader charges (78 atoms, 40 k-points): 1.9 min on 16 vCPUs (AMD EPYC)."]}}